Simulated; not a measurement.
{"series": "Core-level shifts of the host's atoms around a guest on a site of Si next to Sn on a site of Si in α-quartz SiO₂", "what_changes": "the guest and the charge, and with them at times the shape or the kind of site", "about": "These values are gathered from the members' own records, and the series may have further members that aren't given here. A pair of members is compared in the methods that have both. The methods disagree on it if two put it in opposite orders, each by more than any stated margin, and it's otherwise too close to tell if one is within that margin. Signs are counted likewise. A percentage is null where the mean size is within the margin. Agreement between methods doesn't show that they're right.", "quantities": [{"quantity": "the O 1s shift of any O that is bonded to H, or else of the defect's own O, or else of the one whose bonds it changes most, or if our count of bonds finds none, of the one within 5.5 Å that has the largest initial-state shift, against its own site in the perfect crystal (or, if it's on none, the mean of the sites), in eV", "methods_and_checks": ["Each is a ΔSCF shift in VASP, with a whole core hole, on r²SCAN's structure in a cell of 144 sites, and is positive for a higher binding energy. A small v is a vacancy. This method missed its lab check: r²SCAN's shifts of hosts' atoms were a mean 56% off those measured for the same bonds at surfaces, at interfaces and in films, mostly too large at charged defects and too small at neutral ones, and its shifts of guests were 89% off. That of Si–H in silicon had the wrong sign, and no metal's line was checked."], "members": [{"member": "As_Si–Sn_Si(+1)", "note": "The O is on or near a site of its own, 1.7 Å from the nearest part of the defect, and has 1 As at 1.67 Å and 1 Sn at 2.00 Å.", "r²SCAN": 1.47, "HSE06": 1.54, "PBEsol": 1.4}, {"member": "B_Si–Sn_Si(-1)", "note": "The O is on or near a site of its own, 1.5 Å from the nearest part of the defect, and has 1 B at 1.48 Å and 1 Sn at 1.89 Å.", "r²SCAN": -2.45, "HSE06": -2.43, "PBEsol": -2.32}, {"member": "C_Si–Sn_Si(0)", "note": "The O is on or near a site of its own, 1.4 Å from the nearest part of the defect, and has 1 C at 1.39 Å and 1 Sn at 1.95 Å.", "r²SCAN": -0.01, "HSE06": 0.04, "PBEsol": 0.01}, {"member": "Ge_Si–Sn_Si(0)", "note": "The O is on or near a site of its own, 1.7 Å from the nearest part of the defect, and has 1 Ge at 1.74 Å and 1 Sn at 1.92 Å.", "r²SCAN": -0.64, "HSE06": -0.59, "PBEsol": -0.59}, {"member": "Mg_Si–Sn_Si(-2)", "note": "The O is on or near a site of its own, 1.9 Å from the nearest part of the defect, and has 1 Sn at 1.87 Å and 1 Mg at 1.93 Å.", "r²SCAN": -4.43, "HSE06": -4.43, "PBEsol": -4.26}, {"member": "P_Si–Sn_Si(+1)", "note": "The O is on or near a site of its own, 1.5 Å from the nearest part of the defect, and has 1 P at 1.52 Å and 1 Sn at 1.98 Å.", "r²SCAN": 1.82, "HSE06": 1.87, "PBEsol": 1.75}], "agreement": {"margin": 0.1, "all methods": {"on_each_member's_sign": {"agree": 5, "disagree": 0, "too_close_to_tell": 1}, "on_each_pair's_order": {"agree": 15, "disagree": 0}}, "HSE06 against r²SCAN": {"on_each_member's_sign": {"agree": 5, "disagree": 0, "too_close_to_tell": 1}, "on_each_pair's_order": {"agree": 15, "disagree": 0}, "mean_difference": 0.04, "mean_absolute_difference_as_percent_of_the_mean_size": 2.2, "mean_absolute_difference_in_changes_between_members_as_percent_of_their_mean_size": 1.0}, "PBEsol against r²SCAN": {"on_each_member's_sign": {"agree": 5, "disagree": 0, "too_close_to_tell": 1}, "on_each_pair's_order": {"agree": 15, "disagree": 0}, "mean_difference": 0.0383, "mean_absolute_difference_as_percent_of_the_mean_size": 4.7, "mean_absolute_difference_in_changes_between_members_as_percent_of_their_mean_size": 4.2}}}]}